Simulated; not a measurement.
{"formula": "LiRaLaTeO6", "space_group": "F-43m", "property": "band gap", "method": {"name": "HSE06, without phonons or spin–orbit coupling, but for the values that name the coupling", "program": "dft", "known_error": "In our tests on crystals other than halides to which it gave 4 to 6 eV, HSE06 missed 14 measured band gaps by 0.4 eV on average, nearly always too narrow, and 28 edges of absorption by as much, either way."}, "notes": ["The change that spin–orbit coupling makes to the gap is from HSE06 made self-consistent with it.", "The remaining notes are on the crystal's structure and ground state.", "Nearly all the compounds of Ra from which the hull is built are copies of like elements' compounds, so a missing competing phase is likelier than usual."], "values": {"band_gap_eV": 5.16, "gap_type": "direct", "valence_top_at": "Γ", "conduction_bottom_at": "Γ", "least_direct_gap_eV": 5.16, "band_gap_with_spin_orbit_eV": 5.07, "gap_type_with_spin_orbit": "indirect, but nearly direct", "least_direct_gap_with_spin_orbit_eV": 5.09}, "structure": {"cell": {"a": 8.091}, "sites": [["Li", "4a", 0, 0, 0], ["Ra", "4c", 0.25, 0.25, 0.25], ["La", "4d", 0.75, 0.75, 0.75], ["Te", "4b", 0.5, 0.5, 0.5], ["O", "24f", 0.2621, 0, 0]], "relaxed_in": "r²SCAN", "starting_structure": "a guess, made by putting other elements into another crystal's structure, with its cell estimated from like compounds, by learned potentials and a fit to DFT's volumes"}, "ground_state": {"method": "r²SCAN", "program": "dft", "energy_above_hull_meV_per_atom": 49, "band_gap_eV": 3.74, "band_gap_with_spin_orbit_eV": 3.67, "magnetic_order": "none"}, "run_times": {"this_property": ["HSE06 single point (10 atoms, 4×4×4 k-mesh): 13 s on 16 vCPUs (Intel Xeon).", "HSE06 single point with band energies (10 atoms, 3×3×3 k-mesh, bands at 2 k-points): 26 s on 16 vCPUs (Intel Xeon).", "HSE06+SOC single point with band energies (10 atoms, 3×3×3 k-mesh, bands at 2 k-points): 92 s on 32 vCPUs (AMD EPYC).", "Together these used 59 vCPU-minutes."]}}